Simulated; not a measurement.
{"series": "Ag clusters on θ-TaN(0001), with a full layer of NH in the places of the next N", "what_changes": "the number of atoms", "about": "These values are gathered from the members' own records, and the series may have further members that aren't given here. A pair of members is compared in the methods that have both. The methods disagree on it if two put it in opposite orders, each by more than any stated margin, and it's otherwise too close to tell if one is within that margin. Signs are counted likewise. A percentage is null where the mean size is within the margin. Agreement between methods doesn't show that they're right.", "quantities": [{"quantity": "heaped less flat, for the whole cluster (positive if flat is lower), in eV", "methods_and_checks": ["Slab DFT in our DFT code, on the lowest flat and heaped clusters that a search with learned potentials and DFT found. Each semilocal method relaxed those, and any hybrid's or VASP's values are single points. A positive binding is a gain. One that breaks or much stretches a bond of the slab counts as reacted, and is used only where no other was found, or where most clusters react. A cluster is heaped if an atom sits on top of others, or stands over 1.2 Å above one and clearly further from the slab, so an upright one counts. Any other is called flat, and can be tilted, puckered or even three-dimensional. Either may be a saddle. This method missed our own marks against measurements. In r²SCAN+rVV10, dimers' binding on metals had a median error of 47% (0.09 eV; always guessing the measured median gives 34%), too strong in 6 of 14, with the right sign in 10 of 11 changes over 0.1 eV. Lone atoms' binding, nearly all on metals, had a median error of 26% (0.53 eV; always guessing the measured median gives 15%), too strong in 21 of 26, with the right sign in 48 of 62 changes over 0.1 eV. Whether the flat cluster of six is the lower gave the observed wetting in 50 of 59 pairs, and wrongly said 'wets' in 9 and 'does not wet' in 0, while guessing that metals alone are wetted gets 50. No nitride, silica or passivated face was among these. The search can miss a form's lowest cluster, and the slab, its mesh or a sheet's cell can be too small. A search of twice the effort from another seed, on 25 random pairs whose surface mostly stays intact, ended over 0.1 eV lower for 8 of 129 structures and as much higher for 1 (by at most 1.2 eV, or 11% of that one's binding against free atoms). It found 6 forms that the first hadn't, and missed 3. With a denser mesh (and a metal one layer thicker) or a wider sheet, the binding per atom of 12 clusters of four against free atoms moved by at most 0.09 eV (2%). Heaped less flat moved by at most 0.11 eV (10% of its mean size), but for one case whose new search missed the lowest heap, by 2.0 eV."], "members": [{"member": "2 atoms", "note": "In r²SCAN+rVV10 its lone adatom is another, from a wider search. Its own record lists doubts.", "PBEsol": -0.3, "r²SCAN+rVV10": -0.32, "RPBE": -0.03}, {"member": "3 atoms", "note": "In r²SCAN+rVV10 its lone adatom is another, from a wider search. Its own record lists doubts.", "PBEsol": -0.61, "r²SCAN+rVV10": -0.78, "RPBE": 0.29}, {"member": "4 atoms", "note": "In r²SCAN+rVV10 its lone adatom is another, from a wider search. Its own record lists doubts.", "PBEsol": -0.36, "RPBE": -0.06}, {"member": "5 atoms", "note": "In r²SCAN+rVV10 its lone adatom is another, from a wider search. Its own record lists doubts.", "PBEsol": -0.39, "RPBE": 0.31}, {"member": "6 atoms", "note": "In r²SCAN+rVV10 its lone adatom is another, from a wider search. Its own record lists doubts.", "PBEsol": -0.06, "r²SCAN+rVV10": -0.05}]}, {"quantity": "binding of the last atom, against a lone adatom, in eV", "methods_and_checks": ["Slab DFT in our DFT code, on the lowest flat and heaped clusters that a search with learned potentials and DFT found. Each semilocal method relaxed those, and any hybrid's or VASP's values are single points. A positive binding is a gain. One that breaks or much stretches a bond of the slab counts as reacted, and is used only where no other was found, or where most clusters react. A cluster is heaped if an atom sits on top of others, or stands over 1.2 Å above one and clearly further from the slab, so an upright one counts. Any other is called flat, and can be tilted, puckered or even three-dimensional. Either may be a saddle. This method missed our own marks against measurements. In r²SCAN+rVV10, dimers' binding on metals had a median error of 47% (0.09 eV; always guessing the measured median gives 34%), too strong in 6 of 14, with the right sign in 10 of 11 changes over 0.1 eV. Lone atoms' binding, nearly all on metals, had a median error of 26% (0.53 eV; always guessing the measured median gives 15%), too strong in 21 of 26, with the right sign in 48 of 62 changes over 0.1 eV. Whether the flat cluster of six is the lower gave the observed wetting in 50 of 59 pairs, and wrongly said 'wets' in 9 and 'does not wet' in 0, while guessing that metals alone are wetted gets 50. No nitride, silica or passivated face was among these. The search can miss a form's lowest cluster, and the slab, its mesh or a sheet's cell can be too small. A search of twice the effort from another seed, on 25 random pairs whose surface mostly stays intact, ended over 0.1 eV lower for 8 of 129 structures and as much higher for 1 (by at most 1.2 eV, or 11% of that one's binding against free atoms). It found 6 forms that the first hadn't, and missed 3. With a denser mesh (and a metal one layer thicker) or a wider sheet, the binding per atom of 12 clusters of four against free atoms moved by at most 0.09 eV (2%). Heaped less flat moved by at most 0.11 eV (10% of its mean size), but for one case whose new search missed the lowest heap, by 2.0 eV."], "members": [{"member": "2 atoms", "note": "In r²SCAN+rVV10 its lone adatom is another, from a wider search. Its own record lists doubts.", "PBEsol": 1.62, "r²SCAN+rVV10": 1.49, "RPBE": 1.3}, {"member": "3 atoms", "note": "In r²SCAN+rVV10 its lone adatom is another, from a wider search. Its own record lists doubts.", "PBEsol": 1.4, "r²SCAN+rVV10": 1.42, "RPBE": 0.81}, {"member": "4 atoms", "note": "In r²SCAN+rVV10 its lone adatom is another, from a wider search. Its own record lists doubts.", "PBEsol": 1.33, "r²SCAN+rVV10": 1.18, "RPBE": 1.26}, {"member": "5 atoms", "note": "In r²SCAN+rVV10 its lone adatom is another, from a wider search. Its own record lists doubts.", "PBEsol": 1.68, "r²SCAN+rVV10": 1.68, "RPBE": 1.25}, {"member": "6 atoms", "note": "In r²SCAN+rVV10 its lone adatom is another, from a wider search. Its own record lists doubts.", "PBEsol": 1.62, "r²SCAN+rVV10": 1.63, "RPBE": 1.81}], "agreement": {"margin": 0.05, "all methods": {"on_each_member's_sign": {"agree": 5, "disagree": 0}, "on_each_pair's_order": {"agree": 4, "disagree": 2, "too_close_to_tell": 4}}, "r²SCAN+rVV10 against PBEsol": {"on_each_member's_sign": {"agree": 5, "disagree": 0}, "on_each_pair's_order": {"agree": 8, "disagree": 0, "too_close_to_tell": 2}, "mean_difference": -0.05, "mean_absolute_difference_as_percent_of_the_mean_size": 4.1, "mean_absolute_difference_in_changes_between_members_as_percent_of_their_mean_size": 52.2}, "RPBE against PBEsol": {"on_each_member's_sign": {"agree": 5, "disagree": 0}, "on_each_pair's_order": {"agree": 4, "disagree": 2, "too_close_to_tell": 4}, "mean_difference": -0.244, "mean_absolute_difference_as_percent_of_the_mean_size": 20.9, "mean_absolute_difference_in_changes_between_members_as_percent_of_their_mean_size": 208.7}}}, {"quantity": "energy per atom over the bulk metal, in eV", "methods_and_checks": ["Slab DFT in our DFT code, on the lowest flat and heaped clusters that a search with learned potentials and DFT found. Each semilocal method relaxed those, and any hybrid's or VASP's values are single points. A positive binding is a gain. One that breaks or much stretches a bond of the slab counts as reacted, and is used only where no other was found, or where most clusters react. A cluster is heaped if an atom sits on top of others, or stands over 1.2 Å above one and clearly further from the slab, so an upright one counts. Any other is called flat, and can be tilted, puckered or even three-dimensional. Either may be a saddle. This method missed our own marks against measurements. In r²SCAN+rVV10, dimers' binding on metals had a median error of 47% (0.09 eV; always guessing the measured median gives 34%), too strong in 6 of 14, with the right sign in 10 of 11 changes over 0.1 eV. Lone atoms' binding, nearly all on metals, had a median error of 26% (0.53 eV; always guessing the measured median gives 15%), too strong in 21 of 26, with the right sign in 48 of 62 changes over 0.1 eV. Whether the flat cluster of six is the lower gave the observed wetting in 50 of 59 pairs, and wrongly said 'wets' in 9 and 'does not wet' in 0, while guessing that metals alone are wetted gets 50. No nitride, silica or passivated face was among these. The search can miss a form's lowest cluster, and the slab, its mesh or a sheet's cell can be too small. A search of twice the effort from another seed, on 25 random pairs whose surface mostly stays intact, ended over 0.1 eV lower for 8 of 129 structures and as much higher for 1 (by at most 1.2 eV, or 11% of that one's binding against free atoms). It found 6 forms that the first hadn't, and missed 3. With a denser mesh (and a metal one layer thicker) or a wider sheet, the binding per atom of 12 clusters of four against free atoms moved by at most 0.09 eV (2%). Heaped less flat moved by at most 0.11 eV (10% of its mean size), but for one case whose new search missed the lowest heap, by 2.0 eV."], "members": [{"member": "2 atoms", "note": "In r²SCAN+rVV10 its lone adatom is another, from a wider search. Its own record lists doubts.", "PBEsol": 1.77, "r²SCAN+rVV10": 1.8, "RPBE": 1.19}, {"member": "3 atoms", "note": "In r²SCAN+rVV10 its lone adatom is another, from a wider search. Its own record lists doubts.", "PBEsol": 1.57, "r²SCAN+rVV10": 1.58, "RPBE": 1.14}, {"member": "4 atoms", "note": "In r²SCAN+rVV10 its lone adatom is another, from a wider search. Its own record lists doubts.", "PBEsol": 1.49, "r²SCAN+rVV10": 1.53, "RPBE": 1.0}, {"member": "5 atoms", "note": "In r²SCAN+rVV10 its lone adatom is another, from a wider search. Its own record lists doubts.", "PBEsol": 1.37, "r²SCAN+rVV10": 1.39, "RPBE": 0.92}, {"member": "6 atoms", "note": "In r²SCAN+rVV10 its lone adatom is another, from a wider search. Its own record lists doubts.", "PBEsol": 1.3, "r²SCAN+rVV10": 1.31, "RPBE": 0.77}], "agreement": {"margin": 0.04, "all methods": {"on_each_member's_sign": {"agree": 5, "disagree": 0}, "on_each_pair's_order": {"agree": 10, "disagree": 0}}, "r²SCAN+rVV10 against PBEsol": {"on_each_member's_sign": {"agree": 5, "disagree": 0}, "on_each_pair's_order": {"agree": 10, "disagree": 0}, "mean_difference": 0.022, "mean_absolute_difference_as_percent_of_the_mean_size": 1.5, "mean_absolute_difference_in_changes_between_members_as_percent_of_their_mean_size": 7.0}, "RPBE against PBEsol": {"on_each_member's_sign": {"agree": 5, "disagree": 0}, "on_each_pair's_order": {"agree": 10, "disagree": 0}, "mean_difference": -0.496, "mean_absolute_difference_as_percent_of_the_mean_size": 33.1, "mean_absolute_difference_in_changes_between_members_as_percent_of_their_mean_size": 33.3}}}]}